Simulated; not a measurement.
{"subject": "The ideal tensile strength of the (10-11)[1-210] symmetric tilt boundary of Ti (hcp), with O as an interstitial", "series": ["Tensile strength of the (10-11)[1-210] symmetric tilt boundary of Ti (hcp) with guests, at 3.2 atoms per nm²", "Tensile strength of grain boundaries of Ti (hcp) with O"], "method": "Plane-wave PAW DFT in VASP 6.6.1 (our patched build, which its runs name), at 0 K, without vibrations or spin–orbit coupling. A periodic bicrystal is stretched along its boundaries' normal, with its width held at the bulk's and no shear strain, and its atoms are relaxed at each step. The strength is the highest normal stress on that path. r²SCAN, PBEsol and RPBE each have a path of their own, on their own lattice and with their own random shaking. The cell is too small for a crack or a dislocation to start locally, so this is an ideal strength, far above a real one. The cell has 48 sites, is 5.5 Å across at its narrowest, and has two equivalent boundaries about 13 Å apart. Their starting form was proposed by a search on potentials, relaxed by DFT in our DFT code, and scaled to VASP's lattice. Strains count from that clean cell's height. Each boundary has one O atom for every 0.31 nm², started at the site that was lowest for it in a wider cell, though another may be lower at this coverage. Whether so much would gather there isn't tested. A large guest's path starts compressed, and that of a small one on a site may start stretched. The clean boundary is pulled in the same cell, which may be wider than its smallest repeat, and so weaker. The steps are of 3% strain, until the stress has fallen by a fifth, or for three steps after its highest. A bicrystal goes on past such a fall while it has slid more than it has opened, and for up to six steps after its highest while its stress is rising again. Two more, of 1.5% and 0.75%, then start from the highest point so far, and from any earlier peak that it fell a fifth from. Each step's start is shaken by 0.02 Å, and relaxed without symmetry, by an optimiser of ours, to 0.008 eV/Å, or until its stress is 30% under the highest. So a stress that is marked as not fully relaxed shows only where we stopped, and might have fallen to nothing. No test for saddles follows, and the highest point usually lies slightly past an instability. The datasets are O and Ti_sv, the cutoff is 520 eV, and the Gaussian smearing is 0.15 eV. The bicrystal's mesh is 5×5×1. Stresses are corrected for the basis's own (Pulay) stress, which was found from the bulk's energies, and is +0.1 GPa in r²SCAN. The k-points that are listed for the lattice's runs are counted before the crystal's symmetry reduced them. The paths have no spin. r²SCAN's highest point is also solved from a start with parallel moments on its transition metals, though a rough first run in PBEsol can remove weak ones.", "known_errors": "In our tests, other shaking and a finer k-mesh changed 15 strengths of six boundaries by a median 2%, but one by over 10% (Cu with Bi), and moved Cu's stresses before the peak by up to 9% of its strength, and Al's by about 5%. Merely rerunning an Ir boundary that rearranges changed its strength by up to 12%. Doubling the cell's narrow side lowered the strength of Mo's Σ5 (310) by 11%, and made the Σ3 (111) of Mo and W give way sooner too, but didn't change that of NiAl's Σ5 (310). A second code, our DFT code, with the unstretched cell's height and shear relaxed, gave seven r²SCAN strengths from 5% lower to 0.5% higher. ", "lab_check": "This sort passed its lab check, of the sign of a guest's effect in metals, but with no margin. By the median of two or three boundaries, r²SCAN had the right sign for 36 of 37 pairs of guest and metal that mechanical tests find embrittled, and for 4 of 6 that they find strengthened. Three of those six changes are within 2% of zero, and it wrongly has Th weaken Ir by about 30%. Two more pairs had too few values. Most of the measurements are loose, and the strengths' sizes are unchecked.", "doubts": ["Some of these results are doubtful; see the notes after them."], "the_clean_boundary": {"strain_percent_and_stress_GPa": {"r²SCAN": [[0.0, 0.0], [3.0, 5.2], [6.0, 9.8], [9.0, 13.5], [12.0, 15.8], [15.0, 16.0], [18.0, 17.8], [21.0, 19.0], [24.0, 17.2], [27.0, 18.1], [30.0, 19.0], [33.0, 19.6], [36.0, 20.2], [36.75, 16.6], [37.5, 16.7], [39.0, 17.0], [42.0, 17.3], [45.0, 13.3, "not fully relaxed"]], "PBEsol": [[0.0, 0.3], [3.0, 5.2], [6.0, 9.6], [9.0, 13.2], [12.0, 16.1], [15.0, 15.6], [18.0, 17.3], [21.0, 18.3], [24.0, 17.4], [27.0, 18.1], [30.0, 19.0], [33.0, 19.6], [36.0, 19.7], [36.75, 16.8], [37.5, 17.0], [39.0, 17.2], [42.0, 17.6], [45.0, 13.5, "not fully relaxed"]], "RPBE": [[0.0, 0.1], [3.0, 4.7], [6.0, 8.7], [9.0, 11.8], [12.0, 13.9], [15.0, 13.8], [18.0, 15.2], [21.0, 16.0], [24.0, 14.8], [27.0, 15.7], [30.0, 16.3], [33.0, 16.8], [33.75, 16.7], [34.5, 16.6], [36.0, 14.2], [39.0, 14.7], [42.0, 15.0], [45.0, 11.7, "not fully relaxed"]]}, "last_stress_before_it_first_gave_way_GPa": {"r²SCAN": 15.8, "PBEsol": 16.1, "RPBE": 13.9}, "strength_GPa": {"r²SCAN": 20.2, "PBEsol": 19.7, "RPBE": 16.8}, "r²SCAN_at_the_highest_stress": {"mean_sideways_stress_GPa": 15.1, "shear_stress_on_the_plane_GPa": 0.0}, "r²SCAN_structures": {"most_stretched_bond": {"atoms": "Ti–Ti", "length_A": {"at_0_percent": 2.88, "at_the_highest_stress": 5.65}, "its_nearer_atom_from_a_boundary_A": 4.7}, "roomiest_hole": {"at_0_percent": {"radius_to_the_nearest_nucleus_A": 2.0, "that_atom's_first_distance_from_a_boundary_A": 5}, "at_the_highest_stress": {"radius_to_the_nearest_nucleus_A": 2.4, "that_atom's_first_distance_from_a_boundary_A": 2}, "at_45_percent_not_fully_relaxed": {"radius_to_the_nearest_nucleus_A": 3.2, "that_atom's_first_distance_from_a_boundary_A": 5}}, "largest_sideways_slip_between_neighbours_A": {"at_the_highest_stress": 1.6, "at_45_percent_not_fully_relaxed": 2.7}}}, "the_boundary_with_O": {"strain_percent_and_stress_GPa": {"r²SCAN": [[0.0, -0.7], [3.0, 4.9], [6.0, 9.7], [9.0, 13.6], [12.0, 15.6], [15.0, 17.4], [18.0, 19.3], [21.0, 18.6], [24.0, 16.6], [27.0, 17.3], [30.0, 18.4], [33.0, 19.3], [36.0, 20.2], [37.5, 20.4], [38.25, 20.4], [39.0, 13.7, "not fully relaxed"]], "PBEsol": [[0.0, -0.7], [3.0, 4.7], [6.0, 9.3], [9.0, 13.1], [12.0, 15.6], [15.0, 17.0], [18.0, 18.8], [21.0, 20.0], [24.0, 20.5], [24.75, 19.7], [25.5, 13.6, "not fully relaxed"], [27.0, 13.1, "not fully relaxed"]], "RPBE": [[0.0, -0.6], [3.0, 4.3], [6.0, 8.5], [9.0, 11.9], [12.0, 13.9], [15.0, 15.0], [18.0, 16.4], [21.0, 15.9], [24.0, 14.1], [27.0, 14.9], [30.0, 15.8], [33.0, 16.6], [36.0, 17.2], [36.75, 17.3], [37.5, 12.1, "not fully relaxed"], [39.0, 12.0, "not fully relaxed"]]}, "last_stress_before_it_first_gave_way_GPa": {"r²SCAN": 19.3, "RPBE": 16.4}, "strength_GPa": {"r²SCAN": 20.4, "PBEsol": 20.5, "RPBE": 17.3}, "r²SCAN_at_the_highest_stress": {"mean_sideways_stress_GPa": 15.1, "shear_stress_on_the_plane_GPa": 0.0}, "r²SCAN_structures": {"most_stretched_bond": {"atoms": "O–Ti", "length_A": {"at_0_percent": 2.09, "at_the_highest_stress": 4.65}, "its_nearer_atom_from_a_boundary_A": 0.0}, "roomiest_hole": {"at_0_percent": {"radius_to_the_nearest_nucleus_A": 2.0, "that_atom's_first_distance_from_a_boundary_A": 7}, "at_the_highest_stress": {"radius_to_the_nearest_nucleus_A": 2.4, "that_atom's_first_distance_from_a_boundary_A": 0}, "at_39_percent_not_fully_relaxed": {"radius_to_the_nearest_nucleus_A": 3.1, "that_atom's_first_distance_from_a_boundary_A": 0}}, "largest_sideways_slip_between_neighbours_A": {"at_the_highest_stress": 1.5, "at_39_percent_not_fully_relaxed": 2.5}}}, "result": {"strength_GPa": {"r²SCAN": 20.4, "PBEsol": 20.5, "RPBE": 17.3}, "change_from_the_clean_boundary_percent": {"r²SCAN": 1.4, "PBEsol": 4.0, "RPBE": 2.9}, "agreement": "The methods span 15% of the highest strength. In r²SCAN, PBEsol and RPBE it's within 10% of the clean boundary, which is too close to tell. In r²SCAN, PBEsol and RPBE a boundary rearranged before its highest stress, so that comparison is less sure."}, "structure": {"about": "The bicrystal at its highest stress, relaxed in r²SCAN, in Cartesian Å. Its boundaries began near 0.5 and 0.0 of its height.", "cell": [[5.879, 0.0, 0.0], [1.47, 5.296, 0.0], [0.0, 0.0, 37.295]], "atoms": ["Ti -0.37 4.13 -0.07", "Ti -0.45 1.19 0.42", "Ti 3.90 3.09 4.09", "Ti 3.90 5.72 2.23", "Ti 0.62 3.60 5.81", "Ti 4.86 1.38 6.35", "Ti 5.81 4.13 9.27", "Ti 1.37 1.92 8.30", "Ti 2.05 4.56 13.52", "Ti 6.60 2.28 11.38", "Ti 2.91 0.05 15.22", "Ti 2.88 3.02 16.06", "Ti 7.74 1.19 18.55", "Ti 7.82 4.12 19.05", "Ti 3.48 2.23 22.75", "Ti 3.48 -0.40 20.87", "Ti 6.75 1.72 24.46", "Ti 2.51 3.94 25.00", "Ti 1.57 1.19 27.93", "Ti 6.00 3.40 26.95", "Ti 5.33 0.75 32.18", "Ti 0.78 3.03 30.05", "Ti 4.47 5.26 33.88", "Ti 4.50 2.30 34.73", "Ti 2.68 3.99 0.19", "Ti 2.49 1.16 -0.73", "Ti 1.03 2.79 2.88", "Ti 1.15 5.66 3.53", "Ti 3.43 3.65 7.27", "Ti 2.07 1.19 5.19", "Ti 2.72 4.11 10.41", "Ti 4.15 1.90 9.50", "Ti 5.16 4.51 12.30", "Ti 3.54 2.28 12.58", "Ti 5.88 0.10 16.30", "Ti 5.89 2.88 14.71", "Ti 4.70 1.32 18.82", "Ti 4.89 4.15 17.90", "Ti 6.34 2.52 21.53", "Ti 6.23 -0.35 22.17", "Ti 3.94 1.67 25.93", "Ti 5.30 4.13 23.84", "Ti 4.66 1.21 29.07", "Ti 3.22 3.42 28.16", "Ti 2.21 0.80 30.96", "Ti 3.83 3.03 31.25", "Ti 1.49 5.21 34.97", "Ti 1.49 2.44 33.37", "O 3.24 2.74 18.13", "O 4.14 2.58 -0.50"]}, "notes_on_the_results": {"doubts": ["In r²SCAN and RPBE, the boundary with O gave way in part before its highest stress, so that is a rearranged structure's, and may depend much on the steps and the shaking.", "In r²SCAN, the boundary with O didn't converge from its second start of the spins.", "In r²SCAN, PBEsol and RPBE, the clean boundary gave way in part before its highest stress, so that is a rearranged structure's, and may depend much on the steps and the shaking.", "In r²SCAN, the clean boundary didn't converge from its second start of the spins."]}, "run_times": ["r²SCAN stresses of the perfect crystal, for its lattice, in VASP (2 atoms): 278 s on 16 vCPUs (AMD EPYC).", "PBEsol stresses of the perfect crystal, for its lattice, in VASP (2 atoms): 99 s on 16 vCPUs (AMD EPYC).", "RPBE stresses of the perfect crystal, for its lattice, in VASP (2 atoms): 152 s on 16 vCPUs (AMD EPYC).", "r²SCAN relaxation in VASP, 34 runs (48 to 50 atoms): 1,828 to 26,845 s each on 32 vCPUs (AMD EPYC, Intel Xeon).", "r²SCAN single point from other starting moments in VASP, 2 runs (48 to 50 atoms): 33,347 to 35,990 s each on 32 vCPUs (AMD EPYC).", "PBEsol relaxation in VASP, 30 runs (48 to 50 atoms): 949 to 10,149 s each on 32 vCPUs (AMD EPYC, Intel Xeon).", "RPBE relaxation in VASP, 34 runs (48 to 50 atoms): 1,209 to 13,564 s each on 32 vCPUs (AMD EPYC, Intel Xeon)."]}